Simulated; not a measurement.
{"formula": "BaSr4Co2N4", "space_group": "P4/ncc", "property": "effective masses", "method": {"name": "r²SCAN without spin–orbit coupling or phonons, as the bare bands' conductivity masses, averaged over each edge's carriers at 300 K", "program": "The DFT code and BoltzTraP2 26.3.1", "known_error": "We have no test on magnets or on bands as narrow as its holes', whose masses depend strongly on the functional, and whose real carriers often hop as small polarons."}, "notes": ["A carrier's mass is the harmonic mean over directions.", "The distance to the next band is the least at one k-point, among the states within 0.1 eV of the edge.", "The moments are held in their order, which a real crystal may have lost at 300 K. Another order, even of nearly the same energy, can halve or double a heavy mass.", "Values are capped at 50 mₑ. A heavier mass is only rough, and the interpolation's noise can make it far too light.", "Coordinates of k are in the reciprocal axes of the conventional cell.", "The remaining notes are on the crystal's structure and ground state.", "r²SCAN can choose the wrong magnetic order, or give one to a crystal that really has none."], "caution": "Some of these results are doubtful; see the notes after them.", "values": {"electron_mass_mₑ": 1.8, "electron_masses_by_direction_mₑ": {"in the ab plane": 1.8, "along c": 1.7}, "electron_density_of_states_mass_mₑ": 2.3, "effective_density_of_conduction_states_at_300_K_per_cm3": 8.8e+19, "conduction_bottom_at": "near k = (0, 0, 0.17)", "distance_to_the_next_conduction_band_of_its_spin_eV": 0.01, "hole_mass_mₑ": "over 50", "hole_masses_by_direction_mₑ": {"in the ab plane": "over 50", "along c": "over 50"}, "hole_density_of_states_mass_mₑ": 17, "effective_density_of_valence_states_at_300_K_per_cm3": 1.8e+21, "valence_top_at": "Z", "distance_to_the_next_valence_band_of_its_spin_eV": 0.0}, "structure": {"origin_choice": 2, "cell": {"a": 8.799, "c": 12.404}, "sites": [["Ba", "4c", 0.25, 0.25, 0.1573], ["Sr", "16g", 0.0802, 0.6314, 0.0984], ["Co", "8f", 0.0919, 0.9081, 0.25], ["N", "16g", 0.0576, 0.6354, 0.8887]], "relaxed_in": "r²SCAN", "starting_structure": "a guess, made by putting other elements into another crystal's structure, and relaxing or resizing it with learned potentials"}, "ground_state": {"method": "r²SCAN", "program": "dft", "energy_above_hull_meV_per_atom": 0, "magnetic_order": "antiferromagnetic"}, "notes_on_the_results": {"notes": ["Holes, whose edge lies at Z: 62 mₑ in the ab plane and 57 along c, with a harmonic mean of 61. Their density-of-states mass, with all bands and valleys, is 17.0 mₑ. Two bands of one spin meet at the edge, to within 5 meV.", "HSE06 puts the valence top at M, so the holes' masses may differ from these.", "The gap of these bands, 0.46 eV, is well under HSE06's, 1.18, but HSE06 can overstate the gaps of such compounds, so either may be the nearer.", "The real crystal may be a metal, without these band edges.", "The remaining notes are on the crystal's structure and ground state.", "Without a U, the gap in r²SCAN of a compound with moments on an open d shell can be several times too narrow."]}, "run_times": {"this_property": ["r²SCAN single point with band energies, 9 runs (44 atoms, 36 k-points, spin-polarised): from 61 s (bands at 1 k-point) to 19 min (bands at 160 k-points) on 16 vCPUs, summing to 74 min.", "BoltzTraP2, band interpolation and Boltzmann transport (44 atoms, 40 bands, 304 irreducible k-points): 9 s on 4 vCPUs (Intel Xeon).", "Together these used 20 vCPU-hours."]}}